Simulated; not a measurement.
{"formula": "Sc3Ni2Ga3", "space_group": "P-62m", "property": "plasma frequency and Fermi velocity", "method": {"name": "r²SCAN", "program": "The DFT code and BoltzTraP2 26.3.1", "known_error": "In our tests on 28 metals, its plasma frequencies missed the measured ones by 13% in the median and were mostly too high, most of all in the magnets Fe and FeSn, at 1.7 and 2.6 times the measured."}, "notes": ["BoltzTraP2 interpolated the bands from 360 irreducible k-points. The sums over the Fermi surface are at 300 K, without spin–orbit coupling. The plasma frequency is Drude's, unscreened. All electrons are taken to have one mean free path λ, which isn't calculated. Correlations that make electrons heavier are left out."], "values": {"plasma_frequency_eV": 4.07, "rms_fermi_velocity_1e5_m_per_s": 4.18, "resistivity_times_mean_free_path_1e-16_ohm_m2": 13.6, "lowest_plasma_frequency_eV": 2.82, "highest_plasma_frequency_eV": 5.81, "resistivity_times_mean_free_path_along_best_axis_1e-16_ohm_m2": 7.01, "resistivity_times_mean_free_path_along_worst_axis_1e-16_ohm_m2": 25.8}, "structure": {"cell": {"a": 6.791, "c": 3.32}, "sites": [["Sc", "3f", 0.413, 0, 0], ["Ni", "2d", "1/3", "2/3", 0.5], ["Ga", "3g", 0.7603, 0, 0.5]], "relaxed_in": "r²SCAN", "starting_structure": "a guess, made by putting other elements into a known structure and scaling its cell"}, "ground_state": {"method": "r²SCAN", "program": "dft", "energy_above_hull_meV_per_atom": 77, "magnetic_order": "none"}, "notes_on_the_results": {"notes": ["The plasma frequency is 2.82 eV in the ab plane and 5.81 along c, with a root mean square of 4.07. On their own k-mesh, these sums have 0.60 states per eV and atom at the Fermi level.", "The resistivity times λ is 25.8 × 10⁻¹⁶ Ω m² in the ab plane and 7.01 along c, with a harmonic mean of 13.6."]}, "run_times": {"this_property": ["r²SCAN single point with band energies, 2 runs (8 atoms, 432 k-points): 19 s (bands at 64 k-points) and 28 s (bands at 154 k-points) on 4 vCPUs (AMD EPYC).", "r²SCAN single point with band energies, 3 runs (8 atoms, 432 k-points): from 11 s (bands at 360 k-points) to 18 s (bands at 320 k-points) on 16 vCPUs (AMD EPYC), summing to 45 s.", "BoltzTraP2, band interpolation and Boltzmann transport, 3 runs (8 atoms, 6 bands): from 6 s (64 irreducible k-points) to 7 s (360 irreducible k-points) on 4 vCPUs (AMD EPYC), summing to 19 s.", "Together these used 16 vCPU-minutes."]}}